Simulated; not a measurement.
{"formula": "Y3Co4Al12", "space_group": "P6_3/mmc", "property": "plasma frequency and Fermi velocity", "method": {"name": "r²SCAN", "program": "The DFT code and BoltzTraP2 26.3.1", "known_error": "In our tests on 28 metals, its plasma frequencies missed the measured ones by 13% in the median and were mostly too high, most of all in the magnets Fe and FeSn, at 1.7 and 2.6 times the measured."}, "notes": ["BoltzTraP2 interpolated the bands from 528 irreducible k-points. The sums over the Fermi surface are at 300 K, without spin–orbit coupling. The plasma frequency is Drude's, unscreened. All electrons are taken to have one mean free path λ, which isn't calculated. Correlations that make electrons heavier are left out."], "structure": {"cell": {"a": 8.608, "c": 9.221}, "sites": [["Y", "6h", 0.1943, 0.3886, 0.25], ["Co", "2a", 0, 0, 0], ["Co", "6g", 0.5, 0, 0], ["Al", "2b", 0, 0, 0.25], ["Al", "4f", "1/3", "2/3", 0.0164], ["Al", "6h", 0.5599, 0.1198, 0.25], ["Al", "12k", 0.1629, 0.3258, 0.5748]], "relaxed_in": "r²SCAN", "starting_structure": "a guess, made by putting other elements into another crystal's structure, and relaxing or resizing it with learned potentials"}, "values": {"plasma_frequency_eV": 1.99, "rms_fermi_velocity_1e5_m_per_s": 2.88, "resistivity_times_mean_free_path_1e-16_ohm_m2": 41.0, "lowest_plasma_frequency_eV": 1.81, "highest_plasma_frequency_eV": 2.07, "resistivity_times_mean_free_path_along_best_axis_1e-16_ohm_m2": 38.8, "resistivity_times_mean_free_path_along_worst_axis_1e-16_ohm_m2": 46.4}, "ground_state": {"method": "r²SCAN", "program": "dft", "energy_above_hull_meV_per_atom": 0, "magnetic_order": "none"}, "notes_on_the_results": {"notes": ["The plasma frequency is 2.07 eV in the ab plane and 1.81 along c, with a root mean square of 1.99. On their own k-mesh, these sums have 0.28 states per eV and atom at the Fermi level.", "The resistivity times λ is 38.8 × 10⁻¹⁶ Ω m² in the ab plane and 46.4 along c, with a harmonic mean of 41.0."]}, "run_times": {"this_property": ["r²SCAN single point with band energies, 9 runs (38 atoms, 5×5×5 k-mesh): from 22 s (bands at 96 k-points) to 2.4 min (bands at 320 k-points) on 16 vCPUs, summing to 12 min.", "BoltzTraP2, band interpolation and Boltzmann transport, 5 runs (38 atoms, 9 bands): from 2 s (96 irreducible k-points) to 4 s (528 irreducible k-points) on 4 vCPUs (AMD EPYC), summing to 15 s.", "Together these used 3.1 vCPU-hours."]}}